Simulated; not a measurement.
{"series": "O replaced by 2 Cl, on bare α-quartz SiO₂(0001), closed by siloxane bridges", "what_changes": "the coverage", "about": "These values are gathered from the members' own records, and the series may have further members that aren't given here. A pair of members is compared in the methods that have both. The methods disagree on it if two put it in opposite orders, each by more than any stated margin, and it's otherwise too close to tell if one is within that margin. Signs are counted likewise. A percentage is null where the mean size is within the margin. Agreement between methods doesn't show that they're right.", "quantities": [{"quantity": "the mean energy of O(surface) + 2 HCl(g) → 2 Cl(surface) + H₂O(g), in eV", "methods_and_checks": ["r²SCAN+rVV10, on the lowest structures that a search on learned potentials and DFT's relaxations found. A mean or a change counts from the starting surface. RPBE, rev-vdW-DF2 and HSE06 are single points on the r²SCAN+rVV10 structures and lattice, and of those only rev-vdW-DF2 has dispersion. The cell keeps the untreated lattice, so a modified layer can be strained. Energies have no zero-point, thermal or spin–orbit terms, and none is a barrier. These values haven't been checked against measurements."], "members": [{"member": "0.7 per nm², or 1/7 for each (1×1) cell of the unreconstructed face", "note": "Back bonds broken in the cell, besides those of the atoms that were exchanged: 1. Added atoms that lie beneath a neighbour: 0. Atoms other than H, N, O, S and halogens that lie over 1.2 Å from the starting places that they best match: 2 Si (up to 1.4 Å). New bonds among the surface's own atoms: 1 Si–O.", "r²SCAN+rVV10": 0.08, "RPBE": -0.65, "rev-vdW-DF2": -0.18, "HSE06": -0.08}, {"member": "1.4 per nm², or 2/7 for each (1×1) cell of the unreconstructed face", "note": "Back bonds broken in the cell, besides those of the atoms that were exchanged: 7. Added atoms that lie beneath a neighbour: 0. Atoms other than H, N, O, S and halogens that lie over 1.2 Å from the starting places that they best match: 7 Si (up to 2.9 Å; 2 lifted by over 1.5 Å, and at most 2.5). New bonds among the surface's own atoms: 7 Si–O.", "r²SCAN+rVV10": 0.11, "RPBE": -0.18, "rev-vdW-DF2": -0.06, "HSE06": 0.11}, {"member": "2.8 per nm², or 4/7 for each (1×1) cell of the unreconstructed face", "note": "Back bonds broken in the cell, besides those of the atoms that were exchanged: 18. Added atoms that lie beneath a neighbour: 0. Atoms other than H, N, O, S and halogens that lie over 1.2 Å from the starting places that they best match: 14 Si (up to 3.0 Å). With so many moved, another matching of the atoms could give far fewer broken and new bonds. New bonds among the surface's own atoms: 18 Si–O.", "r²SCAN+rVV10": -0.42, "RPBE": -0.33, "rev-vdW-DF2": -0.51, "HSE06": -0.21}, {"member": "3.5 per nm², or 5/7 for each (1×1) cell of the unreconstructed face", "note": "Back bonds broken in the cell, besides those of the atoms that were exchanged: 13. Added atoms that lie beneath a neighbour: 0. Atoms other than H, N, O, S and halogens that lie over 1.2 Å from the starting places that they best match: 14 Si (up to 4.5 Å; 3 lifted by over 1.5 Å, and at most 3.4). With so many moved, another matching of the atoms could give far fewer broken and new bonds. New bonds among the surface's own atoms: 13 Si–O.", "r²SCAN+rVV10": -0.47, "RPBE": -0.3, "rev-vdW-DF2": -0.51, "HSE06": -0.29}, {"member": "4.9 per nm², or 1 for each (1×1) cell of the unreconstructed face", "note": "Back bonds broken in the cell, besides those of the atoms that were exchanged: 15. Added atoms that lie beneath a neighbour: 0. Atoms other than H, N, O, S and halogens that lie over 1.2 Å from the starting places that they best match: 14 Si (up to 4.6 Å; 3 lifted by over 1.5 Å, and at most 4.5). With so many moved, another matching of the atoms could give far fewer broken and new bonds. New bonds among the surface's own atoms: 15 Si–O.", "r²SCAN+rVV10": -0.29, "RPBE": -0.12, "rev-vdW-DF2": -0.33, "HSE06": -0.12}, {"member": "7.0 per nm², or 10/7 for each (1×1) cell of the unreconstructed face", "note": "Back bonds broken in the cell, besides those of the atoms that were exchanged: 12. Added atoms that lie beneath a neighbour: 0. Atoms other than H, N, O, S and halogens that lie over 1.2 Å from the starting places that they best match: 14 Si (up to 3.8 Å; 3 lifted by over 1.5 Å, and at most 3.6). With so many moved, another matching of the atoms could give far fewer broken and new bonds. New bonds among the surface's own atoms: 12 Si–O.", "r²SCAN+rVV10": -0.07, "RPBE": 0.23, "rev-vdW-DF2": -0.1, "HSE06": 0.15}], "agreement": {"margin": 0.03, "all methods": {"on_each_member's_sign": {"agree": 3, "disagree": 3}, "on_each_pair's_order": {"agree": 7, "disagree": 6, "too_close_to_tell": 2}}, "RPBE against r²SCAN+rVV10": {"on_each_member's_sign": {"agree": 3, "disagree": 3}, "on_each_pair's_order": {"agree": 7, "disagree": 6, "too_close_to_tell": 2}, "mean_difference": -0.0483, "mean_absolute_difference_as_percent_of_the_mean_size": 121.5, "mean_absolute_difference_in_changes_between_members_as_percent_of_their_mean_size": 143.1}, "rev-vdW-DF2 against r²SCAN+rVV10": {"on_each_member's_sign": {"agree": 4, "disagree": 2}, "on_each_pair's_order": {"agree": 12, "disagree": 1, "too_close_to_tell": 2}, "mean_difference": -0.105, "mean_absolute_difference_as_percent_of_the_mean_size": 43.8, "mean_absolute_difference_in_changes_between_members_as_percent_of_their_mean_size": 34.4}, "HSE06 against r²SCAN+rVV10": {"on_each_member's_sign": {"agree": 4, "disagree": 2}, "on_each_pair's_order": {"agree": 12, "disagree": 2, "too_close_to_tell": 1}, "mean_difference": 0.103, "mean_absolute_difference_as_percent_of_the_mean_size": 65.3, "mean_absolute_difference_in_changes_between_members_as_percent_of_their_mean_size": 55.0}}}, {"quantity": "the rise of the vacuum level over the slab's inside, in eV", "methods_and_checks": ["r²SCAN+rVV10, on the lowest structures that a search on learned potentials and DFT's relaxations found. A mean or a change counts from the starting surface. RPBE, rev-vdW-DF2 and HSE06 are single points on the r²SCAN+rVV10 structures and lattice, and of those only rev-vdW-DF2 has dispersion. The cell keeps the untreated lattice, so a modified layer can be strained. Energies have no zero-point, thermal or spin–orbit terms, and none is a barrier. These values haven't been checked against measurements. A rebuilt layer's shift of levels depends on the structure that its search ended in, which all the methods share. In 76 such layers a second search moved it by a mean 22% (0.24 eV) in r²SCAN+rVV10, and by up to 2 eV, with a change of sign. It moved 78 plain overlayers' shifts by a mean 4%, and seven of those by 0.05 to 0.5 eV."], "members": [{"member": "0.7 per nm², or 1/7 for each (1×1) cell of the unreconstructed face", "r²SCAN+rVV10": 0.02, "RPBE": 0.03, "rev-vdW-DF2": 0.0, "HSE06": 0.01}, {"member": "1.4 per nm², or 2/7 for each (1×1) cell of the unreconstructed face", "r²SCAN+rVV10": 0.02, "RPBE": 0.05, "rev-vdW-DF2": 0.0, "HSE06": 0.01}, {"member": "2.8 per nm², or 4/7 for each (1×1) cell of the unreconstructed face", "r²SCAN+rVV10": 0.02, "RPBE": 0.06, "rev-vdW-DF2": -0.02, "HSE06": 0.0}, {"member": "3.5 per nm², or 5/7 for each (1×1) cell of the unreconstructed face", "r²SCAN+rVV10": -0.02, "RPBE": 0.02, "rev-vdW-DF2": -0.05, "HSE06": -0.04}, {"member": "4.9 per nm², or 1 for each (1×1) cell of the unreconstructed face", "r²SCAN+rVV10": 0.07, "RPBE": 0.12, "rev-vdW-DF2": 0.04, "HSE06": 0.06}, {"member": "7.0 per nm², or 10/7 for each (1×1) cell of the unreconstructed face", "r²SCAN+rVV10": 0.09, "RPBE": 0.14, "rev-vdW-DF2": 0.06, "HSE06": 0.07}], "agreement": {"margin": 0.03, "all methods": {"on_each_member's_sign": {"agree": 2, "disagree": 0, "too_close_to_tell": 4}, "on_each_pair's_order": {"agree": 8, "disagree": 0, "too_close_to_tell": 7}}, "RPBE against r²SCAN+rVV10": {"on_each_member's_sign": {"agree": 2, "disagree": 0, "too_close_to_tell": 4}, "on_each_pair's_order": {"agree": 9, "disagree": 0, "too_close_to_tell": 6}, "mean_difference": 0.0367, "mean_absolute_difference_as_percent_of_the_mean_size": 91.7, "mean_absolute_difference_in_changes_between_members_as_percent_of_their_mean_size": 37.1}, "rev-vdW-DF2 against r²SCAN+rVV10": {"on_each_member's_sign": {"agree": 2, "disagree": 0, "too_close_to_tell": 4}, "on_each_pair's_order": {"agree": 10, "disagree": 0, "too_close_to_tell": 5}, "mean_difference": -0.0283, "mean_absolute_difference_as_percent_of_the_mean_size": 70.8, "mean_absolute_difference_in_changes_between_members_as_percent_of_their_mean_size": 18.6}, "HSE06 against r²SCAN+rVV10": {"on_each_member's_sign": {"agree": 2, "disagree": 0, "too_close_to_tell": 4}, "on_each_pair's_order": {"agree": 11, "disagree": 0, "too_close_to_tell": 4}, "mean_difference": -0.015, "mean_absolute_difference_as_percent_of_the_mean_size": 37.5, "mean_absolute_difference_in_changes_between_members_as_percent_of_their_mean_size": 12.9}}}, {"quantity": "the mean energy of O(surface) + 2 HCl(g) → 2 Cl(surface) + H₂O(g), with the RPA, in eV", "methods_and_checks": ["r²SCAN+rVV10, as for the other mean energy. The RPA is exact exchange and the random-phase approximation's correlation on PBEsol's orbitals, in the DFT code, as single points without spin on the r²SCAN+rVV10 structures, and rSE adds renormalised single excitations. The slabs have one shifted k-point, or 2×2 where that needed a large correction, and 10 Å or more of vacuum, and the response a cutoff of 200 eV, with the DFT code's own corrections for the mesh and that cutoff. A 2×2 mesh moved three such energies by at most 2%, and six with large corrections by 1 to 22% (about 0.02 eV at most). 400 eV moved three on Si(100) by about 1%. These values haven't been checked against measurements."], "members": [{"member": "0.7 per nm², or 1/7 for each (1×1) cell of the unreconstructed face", "r²SCAN+rVV10": 0.08, "RPA": 0.21, "RPA+rSE": 0.24}, {"member": "1.4 per nm², or 2/7 for each (1×1) cell of the unreconstructed face", "r²SCAN+rVV10": 0.11, "RPA": 0.26, "RPA+rSE": 0.27}, {"member": "2.8 per nm², or 4/7 for each (1×1) cell of the unreconstructed face", "r²SCAN+rVV10": -0.42, "RPA": -0.2, "RPA+rSE": -0.21}, {"member": "3.5 per nm², or 5/7 for each (1×1) cell of the unreconstructed face", "r²SCAN+rVV10": -0.47, "RPA": -0.32, "RPA+rSE": -0.33}, {"member": "4.9 per nm², or 1 for each (1×1) cell of the unreconstructed face", "r²SCAN+rVV10": -0.29, "RPA": -0.14, "RPA+rSE": -0.16}, {"member": "7.0 per nm², or 10/7 for each (1×1) cell of the unreconstructed face", "r²SCAN+rVV10": -0.07, "RPA": 0.07, "RPA+rSE": 0.03}], "agreement": {"margin": 0.03, "all methods": {"on_each_member's_sign": {"agree": 5, "disagree": 1}, "on_each_pair's_order": {"agree": 14, "disagree": 0, "too_close_to_tell": 1}}, "RPA against r²SCAN+rVV10": {"on_each_member's_sign": {"agree": 5, "disagree": 1}, "on_each_pair's_order": {"agree": 14, "disagree": 0, "too_close_to_tell": 1}, "mean_difference": 0.157, "mean_absolute_difference_as_percent_of_the_mean_size": 65.3, "mean_absolute_difference_in_changes_between_members_as_percent_of_their_mean_size": 10.4}, "RPA+rSE against r²SCAN+rVV10": {"on_each_member's_sign": {"agree": 5, "disagree": 0, "too_close_to_tell": 1}, "on_each_pair's_order": {"agree": 14, "disagree": 0, "too_close_to_tell": 1}, "mean_difference": 0.15, "mean_absolute_difference_as_percent_of_the_mean_size": 62.5, "mean_absolute_difference_in_changes_between_members_as_percent_of_their_mean_size": 14.3}}}, {"quantity": "the energy to take off SiCl₄(g), in eV"}]}